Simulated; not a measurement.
{"formula": "Bi7Ru3O18", "space_group": "Cm", "property": "a calculation that gave no result", "of": {"calculation": "relaxation and ground state"}, "method": {"name": "r²SCAN", "program": "dft"}, "structure": {"cell": {"a": 31.617, "b": 7.478, "c": 6.535, "beta": 95.27}, "sites": [["Bi", "2a", 0, 0, 0], ["Bi", "2a", 0.0866, 0, 0.6381], ["Bi", "2a", 0.1934, 0, 0.3788], ["Bi", "2a", 0.2874, 0, 0.0424], ["Bi", "2a", 0.3868, 0, 0.3103], ["Bi", "2a", 0.4801, 0, 0.9841], ["Bi", "2a", 0.5854, 0, 0.7272], ["Bi", "2a", 0.6744, 0, 0.3601], ["Bi", "2a", 0.7838, 0, 0.132], ["Bi", "2a", 0.8908, 0, 0.2239], ["Bi", "4b", 0.1939, 0.2508, 0.8531], ["Bi", "4b", 0.4814, 0.2504, 0.5004], ["Ru", "4b", 0.0858, 0.2509, 0.1879], ["Ru", "4b", 0.2821, 0.2503, 0.5826], ["Ru", "4b", 0.393, 0.2508, 0.772], ["O", "2a", 0.0177, 0, 0.6562], ["O", "2a", 0.0723, 0, 0.2457], ["O", "2a", 0.164, 0, 0.6727], ["O", "2a", 0.221, 0, 0.036], ["O", "2a", 0.2649, 0, 0.6313], ["O", "2a", 0.41, 0, 0.725], ["O", "2a", 0.4531, 0, 0.3172], ["O", "2a", 0.5117, 0, 0.6896], ["O", "2a", 0.5984, 0, 0.1402], ["O", "2a", 0.6553, 0, 0.6903], ["O", "2a", 0.717, 0, 0.1067], ["O", "2a", 0.788, 0, 0.5063], ["O", "2a", 0.8867, 0, 0.8469], ["O", "2a", 0.9578, 0, 0.2503], ["O", "4b", 0.0239, 0.2843, 0.1357], ["O", "4b", 0.0787, 0.2862, 0.4793], ["O", "4b", 0.0891, 0.2135, 0.8999], ["O", "4b", 0.1466, 0.2159, 0.2433], ["O", "4b", 0.2193, 0.2848, 0.5318], ["O", "4b", 0.2664, 0.2853, 0.8748], ["O", "4b", 0.2855, 0.2114, 0.2896], ["O", "4b", 0.3373, 0.2208, 0.6786], ["O", "4b", 0.3893, 0.2114, 0.0656], ["O", "4b", 0.4077, 0.2857, 0.4791], ["O", "4b", 0.4548, 0.2853, 0.8245]], "relaxed_in": null, "starting_structure": "a guess, made by putting other elements into another crystal's structure, and relaxing or resizing it with learned potentials"}, "notes_on_the_results": {"notes": ["It was stopped before it finished."]}, "run_times": {"relaxation_and_ground_state": ["The learned potential PET-MAD, first guess at the structure, which DFT may not use (56 atoms): 15 s on 4 vCPUs (Intel Xeon).", "r²SCAN single point, 36 runs: from 28 s (56 atoms, 35 k-points, light settings) to 4.2 min (112 atoms, 30 k-points, spin-polarised, light settings) on 16 vCPUs, summing to 65 min.", "r²SCAN relaxation, 2 runs (56 atoms, spin-polarised): 36 min (120 k-points, 4 steps) and 91 min (60 k-points, 22 steps) on 16 vCPUs (AMD EPYC).", "r²SCAN single point, 2 runs (spin-polarised, light settings): 4.6 min (56 atoms, 35 k-points) and 25 min (112 atoms, 30 k-points) on 16 vCPUs (AMD EPYC).", "r²SCAN relaxation, with its SCF unconverged, 7 runs (spin-polarised): from 32 min (56 atoms, 60 k-points) to 4.8 h (112 atoms, 32 k-points) on 16 vCPUs (AMD EPYC), summing to 12 h.", "r²SCAN relaxation, unfinished, 3 runs (112 atoms, spin-polarised): from 5.0 h (15 k-points) to 12 h (32 k-points) on 16 vCPUs (AMD EPYC), summing to 23 h.", "r²SCAN relaxation, 3 runs (spin-polarised): from 14 min (56 atoms, 60 k-points, 14 steps) to 29 min (112 atoms, 36 k-points, 16 steps) on 16 vCPUs (AMD EPYC), summing to 59 min.", "r²SCAN relaxation, out of memory, 4 runs (spin-polarised): from 6 s (56 atoms, 60 k-points) to 14 s (112 atoms, 32 k-points) on 32 vCPUs (AMD EPYC), summing to 39 s.", "Together these used 629 vCPU-hours."]}}